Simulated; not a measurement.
{"material": "Pm-3m TmAu(111) on Fm-3m K₂S(111)", "family": "metals on semiconductors and insulators", "design": {"substrate": "K2S", "film": "TmAu", "fit": 1}, "method": "One abrupt interface between two stoichiometric slabs in vacuum, at 0 K, with the film strained to the substrate. Indices are on the axes of each space group's standard setting. Each crystal was relaxed beforehand in r²SCAN+rVV10 in VASP. The learned potential PET-MAD ranked its faces and endings, and with D3 chose the arrangement, and but for magnetic metals and some other magnets set the film's thinning and inner displacements and each slab's far face, which DFT holds as they are. r²SCAN+rVV10 in our DFT code (PAW, 480 eV, dipole correction) relaxed up to 6 Å on each side of the interface, and the same atoms of each slab alone, for up to three pairs of endings. The values are those of the pair with the highest work of separation less the cost of its two cuts, which is the potential's less what the bare slabs gain in DFT. Band edges are those of the unstrained bulk crystals in HSE06, plus any spin–orbit shift from r²SCAN in VASP, lined up by the atoms' potentials in each slab's middle, and followed to the interface along any field there.", "check_against_measurements": {"summary": "The barriers were compared with published measurements on 249 pairs, whatever face was measured and with a pair's two barriers related by its measured gap, and were 0.45 eV off for electrons and 0.53 for holes (root mean square), with the largest misses on wide gaps. Their differences between two substrates under one metal beat predicting none, though for electrons only narrowly without the gaps of over 5 eV, but those between two metals on one substrate didn't: they were 0.44 eV off against 0.38, though 70% of those measured at 0.2 eV or more had the right sign. The works were compared with those of 62 pairs, mostly from liquid drops on ceramics or glass and then raised by 28% (the median by which the solid metals' calculated surface energies exceed their liquids' measured surface tensions), and were 0.76 J/m² too high on average, most of all on nitrides, SiC and diamond, and their differences were worse than predicting none (1.04 against 0.54 J/m²). The dipole is unchecked. Where two metals' barriers were calculated to differ by 0.65 eV or more, the measured difference was typically a third of that, so a ranking of metals is the calculation's, and may not hold in real contacts. The 25 electron barriers that were calculated at 0.6 eV or less, with 1.5 eV or more for holes, were 0.5 eV too low on average. About a fifth of the library was added after this comparison: most of its magnets, ordered alloys and semimetals, every crystal of over 24 atoms, and those with Pr, Nd or a noble gas. Eleven electron barriers with those metals, seven of them Cr's, were then 0.77 eV off, or 0.43 without Cr on BN, which was 2.2 eV too low. Three more were stopped unfinished.", "properties": {"electron barrier": {"bar": "missed, with an error in a change of substrate of 0.63 eV, against a bar of 0.40 and 1.31 for predicting no change", "least_change_taken_as_resolved": "0.65 eV"}, "hole barrier": {"bar": "missed, with an error in a change of substrate of 0.80 eV, against a bar of 0.40 and 1.71 for predicting no change", "least_change_taken_as_resolved": "0.8 eV"}}, "failed": {"a barrier's change between two metals on one substrate": "an error of 0.44 eV, against a bar of 0.40 and 0.38 for predicting no change", "work of separation": "an error in a change of 1.04 J/m², against a bar of 0.45 and 0.54 for predicting no change"}}, "known_limit": "Against measurements of liquid metals on crystals with a gap, this method's works of separation did worse than predicting no change. They are those of ideal, clean faces, and can be many times the measured ones, above all on diamond, SiC and nitrides. Where our DFT code holds a lanthanide's 4f shell in the core, it uses pslibrary's PAW files with an added f projector. That projector was set by agreement with VASP, so a repeat in VASP isn't wholly independent. Our DFT code often warns that a k-mesh, which is shifted off Γ, lacks the crystal's symmetry. For 107 bulk crystals with that warning, the HSE06 gaps were within 0.1 eV of VASP's. Its effect on the slabs is untested.", "warnings": ["The 4f electrons of Tm are held in the core, as for a trivalent atom, by pslibrary's PAW files with an added f projector that was set by agreement with VASP.", "Nothing tests how far the two crystals would react in time, or whether this interface could be grown. Other faces, endings or oxygen contents can give very different values."], "caution": "Some of these results are doubtful; see the notes after them.", "substrate": {"formula": "K2S", "space_group": "Fm-3m", "lattice_lengths_A": [7.365, 7.365, 7.365], "face": "(111)", "cells_in_the_ending": 1, "outer_planes_before_relaxing": "K, S at 1.1 Å, K at 2.1 Å", "on_the_relaxed_bare_face": "each element's outermost atom lies at a depth of 0.0 Å for K and 1.0 Å for S", "hse06_gap_eV": 3.36, "r2scan_rvv10_gap_without_spin_orbit_coupling_eV": 2.68, "spin_orbit_coupling_included": false, "bare_ionisation_energy_eV": 3.85, "bare_electron_affinity_eV": 0.5}, "film": {"formula": "TmAu", "space_group": "Pm-3m", "lattice_lengths_A": [3.51, 3.51, 3.51], "face": "(111)", "cells_in_the_ending": 1, "outer_planes_before_relaxing": "Tm, Au at 1.0 Å, Tm at 2.0 Å", "on_the_relaxed_bare_face": "each element's outermost atom lies at a depth of 0.0 Å for Tm and 0.8 Å for Au", "note": "The lattice lengths are the unstrained crystal's, and the bare levels the strained film's.", "bare_work_function_eV": 2.83}, "fit": "1 cell of TmAu(111) on 1 of K₂S(111), with [01-1] along [10-1], in 23.5 Å² and 27 atoms; the film is strained by +4.9% and +4.9% in the plane and −3.8% along its normal", "values": {"electron_barrier_eV": 0.02, "hole_barrier_eV": 3.33, "work_of_separation_J_per_m2": 1.17, "shortest_distance_across_A": 2.73, "interface_dipole_eV": 2.31}, "standard_errors": {"work_of_separation_J_per_m2": 0.03, "electron_barrier_eV": 0.22, "hole_barrier_eV": 0.22, "interface_dipole_eV": 0.37, "shortest_distance_across_A": 0.05}, "definitions": {"electron_barrier_eV": "The substrate's conduction edge less the Fermi level.", "hole_barrier_eV": "The Fermi level less the substrate's valence edge.", "work_of_separation_J_per_m2": "The energy to part the interface into two relaxed slabs, with the film still strained.", "shortest_distance_across_A": "The shortest distance between an atom of the substrate and one of the film.", "interface_dipole_eV": "How far joining raises the film's levels against the substrate's, from where a common vacuum level puts them.", "standard_errors": "Rough allowances for tied endings, a field in a slab, charge in r²SCAN's bands or a semimetal's gap on the k-mesh. They aren't statistical, and leave out the method's own error."}, "search": ["the learned potential PET-MAD, with D3's dispersion, relaxed 32 placings of 2 pairs of endings, and has a work of separation of 1.13 J/m² for this one", "K₂S ends, before relaxing and in one cell of its face, in K, S at 1.1 Å, K at 2.1 Å", "TmAu ends, before relaxing and in one cell of its face, in Tm, Au at 1.0 Å, Tm at 2.0 Å", "the potential has no spin, and was given Y in place of Tm"], "other_endings": ["in the same DFT with TmAu ending in Au, Tm at 1.0 Å, Au at 2.0 Å, which ranks 0.05 J/m² behind: electron barrier 0.20 eV, hole barrier 3.16 eV, dipole +2.93 eV and work of separation 1.10 J/m², with a bare work function of 3.62 eV for TmAu and Tm–S nearest across (its joined cell's furthest atom, of Au, moved 0.42 Å; less sure, for charge in r²SCAN's own bands)", "another pair of endings ties with the first, in this ranking or in the potential's alone, so its values could have come first"], "bonding": "shortest distance across 2.73 Å (Tm–S, the film's atom first); contacts within 1.17 times their covalent radii and 0.7 Å of both atoms' shortest: Tm–S 4.3 per nm² at 2.73 Å, Tm–K 4.3 per nm² at 3.82 Å", "structure": {"cell_A": [[5.208, 0.0, 0.0], [-2.604, 4.51, 0.0], [0.0, 0.0, 44.8]], "symbols": "K S K K S K K S K K S K K S K Au Tm Au Tm Au Tm Au Tm Au Tm Au Tm", "substrate_atoms": 15, "positions_from_the_learned_potential_A": [[2.61, 1.51, 6.73], [0.01, 3.01, 7.78], [0.01, 0.01, 8.86], [-0.0, 3.01, 10.98], [-2.6, 4.51, 12.02], [2.6, 1.5, 13.09], [-2.6, 4.51, 15.21], [2.6, 1.5, 16.28], [0.0, 3.01, 17.34], [2.6, 1.5, 19.47], [0.0, 3.01, 20.53], [-2.6, 4.51, 21.43], [0.01, 3.02, 23.67], [0.01, 0.02, 24.63], [2.62, 1.52, 25.4], [2.62, 1.52, 38.07], [0.02, 3.02, 37.41], [0.02, 0.01, 36.26], [2.62, 1.51, 35.29], [0.02, 3.01, 34.47], [0.02, 0.01, 33.3], [2.63, 1.52, 32.3], [0.03, 3.01, 31.3], [-2.58, 4.5, 30.32], [2.63, 1.51, 29.34], [0.02, 3.03, 28.22], [0.02, 0.02, 27.39]], "relaxed_positions_A": [[2.61, 1.51, 6.73], [0.01, 3.01, 7.78], [0.01, 0.01, 8.86], [-0.0, 3.01, 10.98], [-2.6, 4.51, 12.02], [2.6, 1.5, 13.09], [-2.6, 4.51, 15.21], [2.6, 1.5, 16.28], [0.0, 3.01, 17.34], [2.6, 1.5, 19.47], [0.0, 3.01, 20.53], [-2.6, 4.51, 21.53], [0.01, 3.02, 23.8], [0.02, 0.01, 24.68], [2.62, 1.51, 25.49], [2.59, 1.53, 37.87], [-0.01, 3.03, 37.21], [-0.01, 0.02, 36.06], [2.59, 1.53, 35.09], [-0.01, 3.03, 34.27], [-0.01, 0.02, 33.1], [2.62, 1.52, 32.19], [0.01, 3.02, 31.19], [-2.59, 4.51, 30.25], [2.63, 1.5, 29.31], [0.03, 3.01, 28.14], [0.03, 0.0, 27.41]], "largest_force_eV_per_A": 0.017}, "notes_on_the_results": {"warnings": ["The Fermi level has reached r²SCAN's own conduction band, whose carriers hold it back, so the barriers are less sure. The edges are read just behind the relaxed atoms."]}, "run_times": ["structure search with the learned potential PET-MAD and D3 (27 atoms): 99 s on 16 vCPUs (AMD EPYC).", "r²SCAN+rVV10 potentials and edges of a bulk crystal in our DFT code (3 atoms): 11 s on 16 vCPUs (AMD EPYC).", "HSE06 band edges of a bulk crystal in our DFT code (3 atoms): 8 s on 16 vCPUs (AMD EPYC).", "r²SCAN+rVV10 relaxation of a slab in our DFT code (27 atoms): 169 s on 16 vCPUs (Intel Xeon).", "r²SCAN+rVV10 single point of a slab in our DFT code, 5 runs (12 to 27 atoms): 28 to 199 s each on 16 vCPUs (Intel Xeon).", "r²SCAN+rVV10 relaxation of a slab in our DFT code, 3 runs (12 to 15 atoms): 19 to 56 s each on 16 vCPUs (Intel Xeon).", "r²SCAN+rVV10 relaxation of a slab in our DFT code (27 atoms): 1,063 s on 16 vCPUs (Intel Xeon)."]}